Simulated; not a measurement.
{"formula": "Sr4V2O9", "space_group": "P-3c1", "property": "Bader charges", "method": {"name": "r²SCAN, with Bader's analysis of the density", "program": "our DFT code", "known_error": "In our tests on over 100 crystals, our DFT code's and VASP's mean charges of an element differed by 0.01 e in the median, and by about 0.3 e at most, in perchlorates, where our DFT code's match a calculation with all the electrons."}, "notes": ["Sites are numbered by element in the order of the structure's list, and are given only where an element's atoms differ by 0.05 e or more.", "A Bader charge is not an oxidation state: in a salt it's usually smaller, and in an alloy it also counts how the atoms share the space.", "Our own script averages the atoms' charges, and gives any maximum of the density on a bond between two like atoms of a non-metal or metalloid to those atoms.", "The remaining notes are on the crystal's structure and ground state.", "In our tests on thirteen oxides of pentavalent V, the gap in r²SCAN was from 13% narrower than the measured one to 30% wider, and more often wider."], "values": {"mean_charges_e": {"Sr": 1.6, "V": 2.36, "O": -1.24}, "charges_of_unlike_sites_e": {"Sr1": 1.63, "Sr2": 1.57, "O1": -1.28, "O2": -1.21}, "mean_basin_volumes_Å3": {"Sr": 17.0, "V": 6.5, "O": 14.6}}, "structure": {"cell": {"a": 5.773, "c": 14.731}, "sites": [["Sr", "4d", "1/3", "2/3", 0.035], ["Sr", "4d", "1/3", "2/3", 0.2995], ["V", "4c", 0, 0, 0.1499], ["O", "6f", 0.243, 0, 0.25], ["O", "12g", 0.0472, 0.2957, 0.9062]], "relaxed_in": "r²SCAN", "starting_structure": "a guess, made by putting other elements into a known structure and scaling its cell"}, "ground_state": {"method": "r²SCAN", "program": "our DFT code", "energy_above_hull_meV_per_atom": 233, "magnetic_order": "none"}, "run_times": {"this_property": ["Our DFT code, r²SCAN single point with Bader charges (30 atoms, 144 k-points): 14 s on 16 vCPUs (AMD EPYC)."]}}